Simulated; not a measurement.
{"series": "Cr in silicides, between the sites", "what_changes": "the host", "about": "These values are gathered from the members' own records, and the series may have further members that aren't given here. A pair of members is compared in the methods that have both. The methods disagree on it if two put it in opposite orders, each by more than any stated margin, and it's otherwise too close to tell if one is within that margin. Signs are counted likewise. A percentage is null where the mean size is within the margin. Agreement between methods doesn't show that they're right.", "quantities": [{"quantity": "the solution energy from the guest's element, in eV", "methods_and_checks": [{"for": ["C49 TiSi₂", "TiSi", "TiSi₂", "Ti₅Si₃", "CoSi₂", "NiSi", "NiSi₂", "Ni₂Si", "Ni₃Si", "ZrSi₂", "NbSi₂", "MoSi₂", "Mo₃Si", "CsCl-type RuSi", "RhSi", "Pd₂Si", "TaSi₂", "IrSi"], "about": "Calculated in the DFT code at 0 K, at r²SCAN's structures, which began from a learned potential's search. The other methods are single points. These solution energies haven't been checked against measurements."}, {"for": ["VSi₂"], "about": "The other methods are single points. These solution energies haven't been checked against measurements."}], "members": [{"member": "C49 TiSi₂", "r²SCAN": 2.09, "PBEsol": 1.99, "RPBE": 1.71, "optB86b-vdW": 1.83}, {"member": "TiSi", "r²SCAN": 4.3, "PBEsol": 3.92, "RPBE": 3.82, "optB86b-vdW": 3.85}, {"member": "TiSi₂", "r²SCAN": 2.99, "PBEsol": 2.82, "RPBE": 2.68, "optB86b-vdW": 2.66}, {"member": "Ti₅Si₃", "r²SCAN": 2.5, "PBEsol": 2.36, "RPBE": 2.46, "optB86b-vdW": 2.28}, {"member": "VSi₂"}, {"member": "CoSi₂", "r²SCAN": -0.52, "PBEsol": -0.57, "RPBE": -0.45, "optB86b-vdW": -0.39}, {"member": "NiSi", "note": "In its lowest form the guest has taken a host atom's site, and pushed that atom out.", "r²SCAN": 1.96, "PBEsol": 1.91, "RPBE": 1.7, "optB86b-vdW": 1.8}, {"member": "NiSi₂", "r²SCAN": 0.3, "PBEsol": -0.21, "RPBE": -0.01, "optB86b-vdW": -0.03}, {"member": "Ni₂Si", "note": "In its lowest form the guest has taken a host atom's site, and pushed that atom out.", "r²SCAN": 3.75, "PBEsol": 3.98, "RPBE": 3.41, "optB86b-vdW": 3.7}, {"member": "Ni₃Si", "note": "In its lowest form the guest has taken a host atom's site, and pushed that atom out.", "r²SCAN": 4.23, "PBEsol": 4.54, "RPBE": 3.78, "optB86b-vdW": 4.1}, {"member": "ZrSi₂", "r²SCAN": 0.57, "PBEsol": 0.44, "RPBE": 0.41, "optB86b-vdW": 0.45}, {"member": "NbSi₂", "r²SCAN": 2.96, "PBEsol": 2.81, "RPBE": 2.67, "optB86b-vdW": 2.62}, {"member": "MoSi₂", "note": "Its own record lists a doubt.", "r²SCAN": 6.08, "PBEsol": 5.78, "RPBE": 5.53, "optB86b-vdW": 5.46}, {"member": "Mo₃Si", "r²SCAN": 6.21, "PBEsol": 5.83, "RPBE": 5.55, "optB86b-vdW": 5.57}, {"member": "CsCl-type RuSi", "note": "In its lowest form the guest has taken a host atom's site, and pushed that atom out.", "r²SCAN": 6.99, "PBEsol": 6.8, "RPBE": 6.25, "optB86b-vdW": 6.35}, {"member": "RhSi", "r²SCAN": 3.25, "PBEsol": 3.47, "RPBE": 3.05, "optB86b-vdW": 3.13}, {"member": "Pd₂Si", "r²SCAN": 1.08, "PBEsol": 1.81, "RPBE": 1.21, "optB86b-vdW": 1.6}, {"member": "TaSi₂", "r²SCAN": 3.23, "PBEsol": 2.98, "RPBE": 2.8, "optB86b-vdW": 2.79}, {"member": "IrSi", "r²SCAN": 1.97, "PBEsol": 2.07, "RPBE": 1.73, "optB86b-vdW": 1.73}]}, {"quantity": "the migration barrier as an interstitial, along the easiest direction, in eV", "methods_and_checks": [{"for": ["C49 TiSi₂", "TiSi", "TiSi₂", "Ti₅Si₃", "CoSi₂", "NiSi", "NiSi₂", "Ni₂Si", "Ni₃Si", "ZrSi₂", "NbSi₂", "MoSi₂", "Mo₃Si", "CsCl-type RuSi", "RhSi", "TaSi₂", "IrSi"], "about": "Calculated in the DFT code at 0 K, at r²SCAN's structures, which began from a learned potential's search. The other methods are single points. Interstitials' barriers in compounds haven't been checked against measurements."}, {"for": ["VSi₂"], "about": "The other methods are single points. Interstitials' barriers in compounds haven't been checked against measurements."}], "members": [{"member": "C49 TiSi₂", "r²SCAN": 3.13, "PBEsol": 3.33, "RPBE": 3.14, "optB86b-vdW": 3.29}, {"member": "TiSi", "r²SCAN": 0.85, "PBEsol": 0.78, "RPBE": 0.85, "optB86b-vdW": 0.79}, {"member": "TiSi₂", "note": "Its own record lists a doubt.", "r²SCAN": 0.55, "PBEsol": 0.61, "RPBE": 0.49, "optB86b-vdW": 0.55}, {"member": "Ti₅Si₃", "note": "Its own record lists a doubt.", "r²SCAN": 0.44, "PBEsol": 0.12, "RPBE": 0.12, "optB86b-vdW": 0.08}, {"member": "VSi₂"}, {"member": "CoSi₂", "r²SCAN": 3.22, "PBEsol": 3.23, "RPBE": 2.96, "optB86b-vdW": 3.11}, {"member": "NiSi", "note": "In its lowest form the guest has taken a host atom's site, and pushed that atom out.", "r²SCAN": 2.56, "PBEsol": 2.88, "RPBE": 2.42, "optB86b-vdW": 2.67}, {"member": "NiSi₂", "r²SCAN": 4.51, "PBEsol": 4.84, "RPBE": 4.21, "optB86b-vdW": 4.55}, {"member": "Ni₂Si", "note": "In its lowest form the guest has taken a host atom's site, and pushed that atom out.", "r²SCAN": 1.38, "PBEsol": 1.14, "RPBE": 1.11, "optB86b-vdW": 1.08}, {"member": "Ni₃Si", "note": "In its lowest form the guest has taken a host atom's site, and pushed that atom out.", "r²SCAN": 1.08, "PBEsol": 0.62, "RPBE": 0.71, "optB86b-vdW": 0.6}, {"member": "ZrSi₂", "r²SCAN": 3.3, "PBEsol": 3.68, "RPBE": 3.4, "optB86b-vdW": 3.65}, {"member": "NbSi₂", "r²SCAN": 1.77, "PBEsol": 1.67, "RPBE": 1.63, "optB86b-vdW": 1.64}, {"member": "MoSi₂", "note": "Its own record lists a doubt.", "r²SCAN": 1.04, "PBEsol": 1.11, "RPBE": 1.06, "optB86b-vdW": 1.13}, {"member": "Mo₃Si", "r²SCAN": 0.82, "PBEsol": 0.81, "RPBE": 0.82, "optB86b-vdW": 0.83}, {"member": "CsCl-type RuSi", "note": "In its lowest form the guest has taken a host atom's site, and pushed that atom out. Its own record lists a doubt.", "r²SCAN": 0.21, "PBEsol": 0.01, "RPBE": 0.12, "optB86b-vdW": 0.06}, {"member": "RhSi", "r²SCAN": 0.76, "PBEsol": 1.04, "RPBE": 0.88, "optB86b-vdW": 1.08}, {"member": "TaSi₂", "note": "Its own record lists a doubt.", "r²SCAN": 1.9, "PBEsol": 1.85, "RPBE": 1.81, "optB86b-vdW": 1.83}, {"member": "IrSi", "r²SCAN": 1.61, "PBEsol": 1.95, "RPBE": 1.79, "optB86b-vdW": 2.03}]}]}